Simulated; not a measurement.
{"formula": "Ag6SiO4(SeO4)", "space_group": "I4_1/amd", "property": "band gap", "method": {"name": "HSE06, without phonons or spin–orbit coupling, but for the values that name the coupling", "program": "dft", "known_error": "In our tests on 80 compounds of Cu or Ag, HSE06 missed the measured gap by 0.35 eV on average, and was usually too narrow."}, "notes": ["The change that spin–orbit coupling makes to the gap is from HSE06 made self-consistent with it.", "The remaining notes are on the crystal's structure and ground state.", "r²SCAN puts Cu's and Ag's filled d levels too high, so such a compound's gap is typically 0.8 to 1.5 eV too narrow, and can close."], "structure": {"origin_choice": 2, "cell": {"a": 7.024, "c": 18.122}, "sites": [["Ag", "8e", 0, 0.25, 0.111], ["Ag", "16f", 0.2022, 0, 0], ["Si", "4a", 0, 0.75, 0.125], ["Se", "4b", 0, 0.25, 0.375], ["O", "16h", 0, 0.057, 0.4268], ["O", "16h", 0, 0.0577, 0.8231]], "relaxed_in": "r²SCAN", "starting_structure": "a guess, made by putting other elements into another crystal's structure, and relaxing or resizing it with learned potentials"}, "values": {"band_gap_eV": 0.81, "gap_type": "direct", "valence_top_at": "Γ", "conduction_bottom_at": "Γ", "least_direct_gap_eV": 0.81, "band_gap_with_spin_orbit_eV": 0.81, "least_direct_gap_with_spin_orbit_eV": 0.81}, "ground_state": {"method": "r²SCAN", "program": "dft", "energy_above_hull_meV_per_atom": 0, "band_gap_eV": 0.0, "magnetic_order": "none"}, "notes_on_the_results": {"notes": ["The structure was relaxed as a metal's, since r²SCAN leaves it no gap."]}, "run_times": {"this_property": ["HSE06 single point with band energies, 2 runs (32 atoms, 32 k-points): 39 s (bands at 2 k-points) and 47 s (bands at 3 k-points) on 32 vCPUs (AMD EPYC).", "HSE06 single point with band energies, 4 runs (32 atoms): from 34 s (9 k-points, bands at 4 k-points) to 75 s (3×3×3 k-mesh, bands at 4 k-points) on 16 vCPUs, summing to 3.8 min.", "HSE06 single point, 3 runs (32 atoms): from 43 s (9 k-points) to 2.5 min (32 k-points) on 16 vCPUs (AMD EPYC), summing to 4.7 min.", "r²SCAN+SOC single point with band energies (32 atoms, 75 k-points, with a search for the band edges over many further k-points): 61 s on 16 vCPUs (Intel Xeon).", "HSE06+SOC single point (32 atoms, 3×3×3 k-mesh): 3.3 min on 32 vCPUs (AMD EPYC).", "HSE06+SOC single point with band energies (32 atoms, 3×3×3 k-mesh, bands at 3 k-points): 20 min on 8 vCPUs (AMD EPYC).", "Together these used 7.7 vCPU-hours."]}}